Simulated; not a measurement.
{"series": "Pairs of Sn on a site of Si with a defect on a site of Si in silicon, at the charge 0", "what_changes": "the partner", "about": "These values are gathered from the members' own records, and the series may have further members that aren't given here. A pair of members is compared in the methods that have both. The methods disagree on it if two put it in opposite orders, each by more than any stated margin, and it's otherwise too close to tell if one is within that margin. Signs are counted likewise. A percentage is null where the mean size is within the margin. Agreement between methods doesn't show that they're right.", "quantities": [{"quantity": "the relaxation volume, in Å³", "methods_and_checks": ["Plane-wave PAW DFT, from supercells' stresses, with each method on its own lattice. Against measurements, and as a share of their mean size, HSE06 missed the volumes of 12 dopants in Si, Ge, GaAs and diamond by 20% on average, the pressure shifts of 16 levels in Si, Ge, GaAs and InP by 19%, and the traceless dipoles of 6 defects in Si and diamond by 26%, with every clear sign right. Most of those levels' shifts are largely the band's own. No other host was checked, and so no oxide or nitride."], "members": [{"member": "Al on a site of Si", "HSE06": 16.7, "DD-r²SCAN": 16.6, "r²SCAN": 16.7}, {"member": "Au on a site of Si", "HSE06": 13.8, "DD-r²SCAN": 13.7, "r²SCAN": 13.9}, {"member": "C on a site of Si", "HSE06": -12.8, "DD-r²SCAN": -12.4, "r²SCAN": -12.2}, {"member": "Ga on a site of Si", "HSE06": 14.9, "DD-r²SCAN": 14.4, "r²SCAN": 14.4}, {"member": "N on a site of Si", "HSE06": -12.1, "DD-r²SCAN": -11.5, "r²SCAN": -11.7}, {"member": "Pt on a site of Si", "HSE06": 9.0, "DD-r²SCAN": 9.2, "r²SCAN": 9.5}, {"member": "S on a site of Si", "HSE06": 9.5, "DD-r²SCAN": 9.7, "r²SCAN": 9.8}, {"member": "Se on a site of Si", "HSE06": 14.7, "DD-r²SCAN": 14.9, "r²SCAN": 15.0}, {"member": "Te on a site of Si", "HSE06": 21.2, "DD-r²SCAN": 21.6, "r²SCAN": 21.8}, {"member": "Zn on a site of Si", "HSE06": 13.0, "DD-r²SCAN": 12.2, "r²SCAN": 12.1}, {"member": "a vacancy of Si", "HSE06": -10.9, "DD-r²SCAN": -10.4, "r²SCAN": -10.2}], "agreement": {"margin": 0.7, "all methods": {"on_each_member's_sign": {"agree": 11, "disagree": 0}, "on_each_pair's_order": {"agree": 51, "disagree": 0, "too_close_to_tell": 4}}, "DD-r²SCAN against HSE06": {"on_each_member's_sign": {"agree": 11, "disagree": 0}, "on_each_pair's_order": {"agree": 51, "disagree": 0, "too_close_to_tell": 4}, "mean_difference": 0.0909, "mean_absolute_difference_as_percent_of_the_mean_size": 2.7, "mean_absolute_difference_in_changes_between_members_as_percent_of_their_mean_size": 3.6}, "r²SCAN against HSE06": {"on_each_member's_sign": {"agree": 11, "disagree": 0}, "on_each_pair's_order": {"agree": 51, "disagree": 0, "too_close_to_tell": 4}, "mean_difference": 0.191, "mean_absolute_difference_as_percent_of_the_mean_size": 3.3, "mean_absolute_difference_in_changes_between_members_as_percent_of_their_mean_size": 4.0}}}]}